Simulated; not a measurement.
{"material": "P4/nmm SnO(001) on C2/m As₂Te₃(001)", "family": "junctions of semiconductors and insulators", "design": {"substrate": "As2Te3", "film": "SnO", "fit": 1}, "method": "One abrupt interface between two stoichiometric slabs in vacuum, at 0 K, with the film strained to the substrate. Indices are on the axes of each space group's standard setting. Each crystal was relaxed beforehand in r²SCAN+rVV10 in VASP. The learned potential PET-MAD ranked its faces and endings, and with D3 chose the arrangement, and but for magnetic metals and some other magnets set the film's thinning and inner displacements and each slab's far face, which DFT holds as they are. r²SCAN+rVV10 in our DFT code (PAW, 480 eV, dipole correction) relaxed up to 6 Å on each side of the interface, and the same atoms of each slab alone, for up to three pairs of endings. The values are those of the pair with the highest work of separation less the cost of its two cuts, which is the potential's less what the bare slabs gain in DFT. Band edges are those of the unstrained bulk crystals in HSE06, plus any spin–orbit shift from r²SCAN in VASP, lined up by the atoms' potentials in each slab's middle, and followed to the interface along any field there.", "check_against_measurements": {"summary": "The valence offsets were compared with published measurements on 103 pairs, whatever face was measured, and the conduction offsets on 40, many of them derived from measured gaps. They were 0.91 and 0.93 eV off (root mean square). Half of the valence offsets were within 0.38 eV, but 19 missed by over 1 eV, and the worst by 3.9 eV. Sorted afterwards, those with a face that is said to be made neutral by a partly filled plane, or with a warning of a field, did no better than predicting no change, and those with a gap of over 6 eV were about 1.2 eV off. The work and the dipole are unchecked. About a fifth of the library was added after this comparison: most of its magnets, ordered alloys and semimetals, every crystal of over 24 atoms, and those with Pr, Nd or a noble gas.", "properties": {"valence offset": {"bar": "missed, with a mean error in a change of 0.92 eV, against a bar of 0.35 and 1.76 for predicting no change", "least_change_taken_as_resolved": "0.95 eV"}, "conduction offset": {"bar": "missed, with a mean error in a change of 0.70 eV, against a bar of 0.35 and 1.42 for predicting no change", "least_change_taken_as_resolved": "0.95 eV"}}}, "known_limit": "Our DFT code often warns that a k-mesh, which is shifted off Γ, lacks the crystal's symmetry. For 107 bulk crystals with that warning, the HSE06 gaps were within 0.1 eV of VASP's. Its effect on the slabs is untested.", "warnings": ["Spin–orbit coupling may close or invert As₂Te₃'s gap, which these edges don't allow for, so they may be out by a few tenths of an eV.", "Nothing tests how far the two crystals would react in time, or whether this interface could be grown. Other faces, endings or oxygen contents can give very different values."], "caution": "Some of these results are doubtful; see the notes after them.", "substrate": {"formula": "As2Te3", "space_group": "C2/m", "lattice_lengths_A": [14.653, 4.022, 10.022], "face": "(001)", "cells_in_the_ending": 1, "outer_planes_before_relaxing": "As, Te at 1.0 Å, Te at 1.5 Å, As at 3.0 Å", "on_the_relaxed_bare_face": "each element's outermost atom lies at a depth of 0.0 Å for As and 0.8 Å for Te", "hse06_gap_eV": 0.67, "r2scan_rvv10_gap_without_spin_orbit_coupling_eV": 0.57, "spin_orbit_coupling_included": true, "bare_ionisation_energy_eV": 4.89, "bare_electron_affinity_eV": 4.22}, "film": {"formula": "SnO", "space_group": "P4/nmm", "lattice_lengths_A": [3.797, 3.797, 4.771], "face": "(001)", "cells_in_the_ending": 1, "outer_planes_before_relaxing": "Sn, O₂ at 1.2 Å, Sn at 2.3 Å", "on_the_relaxed_bare_face": "each element's outermost atom lies at a depth of 0.0 Å for Sn and 1.1 Å for O", "note": "The lattice lengths are the unstrained crystal's, and the bare levels the strained film's.", "hse06_gap_eV": 0.24, "r2scan_rvv10_gap_without_spin_orbit_coupling_eV": -0.01, "spin_orbit_coupling_included": true, "bare_ionisation_energy_eV": 4.31, "bare_electron_affinity_eV": 4.07}, "fit": "6 cells of SnO(001) on 3 of As₂Te₃(001), with [010] along [1-10], in 88.4 Å² and 210 atoms; the film is strained by +4.0% and −1.7% in the plane and −0.1% along its normal", "values": {"valence_offset_eV": 0.3, "conduction_offset_eV": -0.12, "work_of_separation_J_per_m2": 0.33, "shortest_distance_across_A": 3.22, "interface_dipole_eV": -0.28, "alignment": "between types I and II, as the two conduction edges are nearly level"}, "standard_errors": {}, "definitions": {"valence_offset_eV": "The film's valence edge less the substrate's.", "conduction_offset_eV": "The film's conduction edge less the substrate's.", "work_of_separation_J_per_m2": "The energy to part the interface into two relaxed slabs, with the film still strained.", "shortest_distance_across_A": "The shortest distance between an atom of the substrate and one of the film.", "interface_dipole_eV": "How far joining raises the film's levels against the substrate's, from where a common vacuum level puts them."}, "search": ["the learned potential PET-MAD, with D3's dispersion, relaxed 32 placings, and has a work of separation of 0.30 J/m² for this one", "As₂Te₃ ends, before relaxing and in one cell of its face, in As, Te at 1.0 Å, Te at 1.5 Å, As at 3.0 Å", "SnO ends, before relaxing and in one cell of its face, in Sn, O₂ at 1.2 Å, Sn at 2.3 Å"], "other_endings": [], "bonding": "shortest distance across 3.22 Å (Sn–As, the film's atom first); contacts within 1.17 times their covalent radii and 0.7 Å of both atoms' shortest: none", "structure": {"cell_A": [[2.011, 7.327, 0.0], [-12.065, 0.0, 0.0], [0.0, 0.0, 67.2]], "symbols": "As Te Te As Te Te As Te Te As As Te Te As Te Te As Te Te As As Te Te As Te Te As Te Te As As Te Te As Te Te As Te Te As As Te Te As Te Te As Te Te As As Te Te As Te Te As Te Te As As Te Te As Te Te As Te Te As As Te Te As Te Te As Te Te As As Te Te As Te Te As Te Te As Sn O O Sn Sn O O Sn Sn O O Sn Sn O O Sn Sn O O Sn Sn O O Sn Sn O O Sn Sn O O Sn Sn O O Sn Sn O O Sn Sn O O Sn Sn O O Sn Sn O O Sn Sn O O Sn Sn O O Sn Sn O O Sn Sn O O Sn Sn O O Sn Sn O O Sn Sn O O Sn Sn O O Sn Sn O O Sn Sn O O Sn Sn O O Sn Sn O O Sn Sn O O Sn Sn O O Sn Sn O O Sn Sn O O Sn Sn O O Sn", "substrate_atoms": 90, "positions_from_the_learned_potential_A": [[-6.02, 6.98, 7.25], [-8.04, 2.1, 8.09], [-8.03, 5.91, 8.68], [-6.04, 1.3, 10.06], [-6.03, 3.81, 11.16], [-8.04, 0.3, 11.82], [-8.04, 2.82, 12.91], [-8.04, 5.44, 14.37], [-6.03, 1.92, 14.84], [-6.03, 4.35, 15.87], [-8.04, 0.54, 17.12], [-8.04, 2.98, 18.15], [-8.04, 6.78, 18.62], [-6.03, 2.07, 20.08], [-6.03, 4.61, 21.17], [-8.04, 1.1, 21.82], [-8.04, 3.63, 22.9], [-8.04, 6.25, 24.36], [-6.03, 2.73, 24.83], [-6.03, 5.16, 25.86], [-8.04, 1.35, 27.11], [-8.04, 3.79, 28.14], [-6.03, 0.26, 28.61], [-6.03, 2.88, 30.07], [-6.04, 5.41, 31.17], [-8.03, 1.88, 31.82], [-8.02, 4.4, 32.93], [-8.08, 7.09, 34.31], [-6.06, 3.64, 34.98], [-6.0, 6.11, 35.78], [-2.0, 6.98, 7.25], [-4.02, 2.1, 8.09], [-4.01, 5.91, 8.68], [-2.01, 1.3, 10.06], [-2.01, 3.81, 11.16], [-4.02, 0.3, 11.82], [-4.02, 2.82, 12.91], [-4.02, 5.44, 14.37], [-2.01, 1.92, 14.84], [-2.01, 4.35, 15.87], [-4.02, 0.54, 17.12], [-4.02, 2.98, 18.15], [-4.02, 6.78, 18.62], [-2.01, 2.07, 20.08], [-2.01, 4.61, 21.17], [-4.02, 1.1, 21.82], [-4.02, 3.63, 22.9], [-4.02, 6.25, 24.36], [-2.01, 2.73, 24.83], [-2.01, 5.16, 25.86], [-4.02, 1.35, 27.11], [-4.02, 3.79, 28.14], [-2.01, 0.26, 28.61], [-2.01, 2.88, 30.07], [-2.05, 5.4, 31.16], [-4.01, 1.91, 31.81], [-3.99, 4.42, 32.94], [-3.91, 7.12, 34.33], [-2.06, 3.54, 34.89], [-1.99, 5.99, 35.8], [-10.04, 6.98, 7.25], [0.0, 2.1, 8.09], [0.01, 5.91, 8.68], [-10.06, 1.3, 10.06], [-10.05, 3.81, 11.16], [-0.0, 0.3, 11.82], [-0.0, 2.82, 12.91], [-0.0, 5.44, 14.37], [-10.05, 1.92, 14.84], [-10.05, 4.35, 15.87], [-0.0, 0.54, 17.12], [-0.0, 2.98, 18.15], [0.0, 6.78, 18.62], [-10.05, 2.07, 20.08], [-10.05, 4.61, 21.17], [-0.0, 1.1, 21.82], [-0.0, 3.63, 22.9], [-0.0, 6.25, 24.36], [-10.05, 2.73, 24.83], [-10.05, 5.16, 25.86], [-0.0, 1.35, 27.11], [-0.0, 3.79, 28.14], [-10.05, 0.26, 28.61], [-10.05, 2.88, 30.07], [-10.07, 5.39, 31.18], [-0.01, 1.88, 31.78], [0.01, 4.38, 32.93], [0.02, 7.04, 34.31], [-10.09, 3.52, 34.79], [-10.03, 5.95, 35.73], [-1.72, 6.48, 59.95], [-2.22, 4.65, 58.79], [-3.56, 7.09, 58.82], [-4.06, 5.26, 57.67], [-1.71, 6.47, 55.06], [-2.21, 4.64, 53.91], [-3.55, 7.08, 53.94], [-4.06, 5.25, 52.78], [-1.71, 6.47, 50.29], [-2.21, 4.64, 49.14], [-3.55, 7.08, 49.17], [-4.06, 5.25, 48.02], [-1.71, 6.47, 45.53], [-2.21, 4.64, 44.37], [-3.55, 7.08, 44.41], [-4.06, 5.25, 43.25], [-1.73, 6.47, 40.62], [-2.23, 4.66, 39.41], [-3.56, 7.06, 39.47], [-4.07, 5.26, 38.33], [-2.72, 2.81, 59.95], [-3.22, 0.98, 58.79], [-4.57, 3.43, 58.82], [-5.07, 1.59, 57.67], [-2.71, 2.81, 55.06], [-3.22, 0.97, 53.91], [-4.56, 3.41, 53.94], [-5.06, 1.58, 52.78], [-2.71, 2.81, 50.29], [-3.22, 0.97, 49.14], [-4.56, 3.41, 49.17], [-5.06, 1.58, 48.02], [-2.71, 2.81, 45.53], [-3.22, 0.97, 44.37], [-4.56, 3.41, 44.41], [-5.06, 1.58, 43.25], [-2.73, 2.85, 40.61], [-3.25, 1.0, 39.51], [-4.57, 3.45, 39.44], [-5.06, 1.58, 38.31], [-7.41, 0.37, 59.95], [-5.9, 5.87, 58.79], [-9.26, 0.98, 58.82], [-7.75, 6.48, 57.67], [-7.41, 0.36, 55.06], [-5.9, 5.86, 53.91], [-9.25, 0.97, 53.94], [-7.74, 6.47, 52.78], [-7.41, 0.36, 50.29], [-5.9, 5.86, 49.14], [-9.25, 0.97, 49.17], [-7.74, 6.47, 48.02], [-7.41, 0.36, 45.53], [-5.9, 5.86, 44.37], [-9.25, 0.97, 44.41], [-7.74, 6.47, 43.25], [-7.4, 0.36, 40.61], [-5.91, 5.86, 39.43], [-9.25, 0.96, 39.52], [-7.78, 6.46, 38.41], [-6.41, 4.04, 59.95], [-6.91, 2.2, 58.79], [-8.25, 4.65, 58.82], [-8.75, 2.82, 57.67], [-6.4, 4.03, 55.06], [-6.9, 2.2, 53.91], [-8.24, 4.64, 53.94], [-8.75, 2.81, 52.78], [-6.4, 4.03, 50.29], [-6.9, 2.2, 49.14], [-8.24, 4.64, 49.17], [-8.75, 2.81, 48.02], [-6.4, 4.03, 45.53], [-6.9, 2.2, 44.37], [-8.24, 4.64, 44.41], [-8.75, 2.81, 43.25], [-6.39, 4.03, 40.61], [-6.88, 2.19, 39.48], [-8.25, 4.65, 39.55], [-8.74, 2.81, 38.35], [-11.1, 1.59, 59.95], [-9.59, 7.09, 58.79], [-0.88, 2.21, 58.82], [-1.38, 0.37, 57.67], [-11.09, 1.59, 55.06], [-9.59, 7.08, 53.91], [-0.87, 2.19, 53.94], [-1.38, 0.36, 52.78], [-11.09, 1.59, 50.29], [-9.59, 7.08, 49.14], [-0.87, 2.19, 49.17], [-1.38, 0.36, 48.02], [-11.09, 1.59, 45.53], [-9.59, 7.08, 44.37], [-0.87, 2.19, 44.41], [-1.38, 0.36, 43.25], [-11.1, 1.61, 40.64], [-9.61, 7.1, 39.5], [-0.88, 2.24, 39.54], [-1.4, 0.41, 38.37], [-10.09, 5.26, 59.95], [-10.6, 3.42, 58.79], [0.13, 5.87, 58.82], [-0.37, 4.04, 57.67], [-10.09, 5.25, 55.06], [-10.59, 3.42, 53.91], [0.13, 5.86, 53.94], [-0.37, 4.03, 52.78], [-10.09, 5.25, 50.29], [-10.59, 3.42, 49.14], [0.13, 5.86, 49.17], [-0.37, 4.03, 48.02], [-10.09, 5.25, 45.53], [-10.59, 3.42, 44.37], [0.13, 5.86, 44.41], [-0.37, 4.03, 43.25], [-10.11, 5.26, 40.65], [-10.58, 3.42, 39.48], [0.12, 5.87, 39.53], [-0.35, 4.05, 38.35]], "relaxed_positions_A": [[-6.02, 6.98, 7.25], [-8.04, 2.1, 8.09], [-8.03, 5.91, 8.68], [-6.04, 1.3, 10.06], [-6.03, 3.81, 11.16], [-8.04, 0.3, 11.82], [-8.04, 2.82, 12.91], [-8.04, 5.44, 14.37], [-6.03, 1.92, 14.84], [-6.03, 4.35, 15.87], [-8.04, 0.54, 17.12], [-8.04, 2.98, 18.15], [-8.04, 6.78, 18.62], [-6.03, 2.07, 20.08], [-6.03, 4.61, 21.17], [-8.04, 1.1, 21.82], [-8.04, 3.63, 22.9], [-8.04, 6.25, 24.36], [-6.03, 2.73, 24.83], [-6.03, 5.16, 25.86], [-8.04, 1.35, 27.11], [-8.04, 3.79, 28.14], [-6.03, 0.26, 28.61], [-6.03, 2.88, 30.07], [-6.06, 5.39, 31.2], [-8.02, 1.88, 31.81], [-8.02, 4.37, 32.93], [-8.08, 7.1, 34.25], [-6.06, 3.64, 35.0], [-5.99, 6.14, 35.72], [-2.0, 6.98, 7.25], [-4.02, 2.1, 8.09], [-4.01, 5.91, 8.68], [-2.01, 1.3, 10.06], [-2.01, 3.81, 11.16], [-4.02, 0.3, 11.82], [-4.02, 2.82, 12.91], [-4.02, 5.44, 14.37], [-2.01, 1.92, 14.84], [-2.01, 4.35, 15.87], [-4.02, 0.54, 17.12], [-4.02, 2.98, 18.15], [-4.02, 6.78, 18.62], [-2.01, 2.07, 20.08], [-2.01, 4.61, 21.17], [-4.02, 1.1, 21.82], [-4.02, 3.63, 22.9], [-4.02, 6.25, 24.36], [-2.01, 2.73, 24.83], [-2.01, 5.16, 25.86], [-4.02, 1.35, 27.11], [-4.02, 3.79, 28.14], [-2.01, 0.26, 28.61], [-2.01, 2.88, 30.07], [-2.04, 5.39, 31.21], [-4.01, 1.9, 31.8], [-3.98, 4.39, 32.94], [-3.9, 7.11, 34.23], [-2.05, 3.51, 34.89], [-1.98, 6.0, 35.73], [-10.04, 6.98, 7.25], [0.0, 2.1, 8.09], [0.01, 5.91, 8.68], [-10.06, 1.3, 10.06], [-10.05, 3.81, 11.16], [-0.0, 0.3, 11.82], [0.0, 2.82, 12.91], [0.0, 5.44, 14.37], [-10.05, 1.92, 14.84], [-10.05, 4.35, 15.87], [0.0, 0.54, 17.12], [0.0, 2.98, 18.15], [0.0, 6.78, 18.62], [-10.05, 2.07, 20.08], [-10.05, 4.61, 21.17], [0.0, 1.1, 21.82], [0.0, 3.63, 22.9], [0.0, 6.25, 24.36], [-10.05, 2.73, 24.83], [-10.05, 5.16, 25.86], [0.0, 1.35, 27.11], [0.0, 3.79, 28.14], [-10.05, 0.26, 28.61], [-10.05, 2.88, 30.07], [-10.07, 5.38, 31.21], [0.0, 1.86, 31.76], [0.03, 4.33, 32.93], [0.02, 7.03, 34.22], [-10.08, 3.49, 34.82], [-10.04, 5.96, 35.69], [-1.71, 6.49, 59.8], [-2.21, 4.66, 58.64], [-3.56, 7.1, 58.67], [-4.06, 5.27, 57.51], [-1.71, 6.48, 54.91], [-2.21, 4.65, 53.75], [-3.55, 7.09, 53.78], [-4.05, 5.26, 52.63], [-1.71, 6.48, 50.14], [-2.21, 4.65, 48.98], [-3.55, 7.09, 49.02], [-4.05, 5.26, 47.86], [-1.71, 6.48, 45.37], [-2.21, 4.65, 44.22], [-3.55, 7.09, 44.25], [-4.05, 5.26, 43.1], [-1.71, 6.48, 40.61], [-2.21, 4.65, 39.43], [-3.55, 7.07, 39.48], [-4.05, 5.26, 38.33], [-2.72, 2.83, 59.8], [-3.22, 0.99, 58.64], [-4.56, 3.44, 58.67], [-5.06, 1.61, 57.51], [-2.71, 2.82, 54.91], [-3.21, 0.99, 53.75], [-4.55, 3.43, 53.78], [-5.06, 1.6, 52.63], [-2.71, 2.82, 50.14], [-3.21, 0.99, 48.98], [-4.55, 3.43, 49.02], [-5.06, 1.6, 47.86], [-2.71, 2.82, 45.37], [-3.21, 0.99, 44.22], [-4.55, 3.43, 44.25], [-5.06, 1.6, 43.1], [-2.72, 2.83, 40.6], [-3.22, 0.99, 39.48], [-4.55, 3.43, 39.45], [-5.05, 1.58, 38.3], [-7.41, 0.38, 59.8], [-5.9, 5.88, 58.64], [-9.25, 1.0, 58.67], [-7.74, 6.49, 57.51], [-7.4, 0.38, 54.91], [-5.9, 5.87, 53.75], [-9.25, 0.98, 53.78], [-7.74, 6.48, 52.63], [-7.4, 0.38, 50.14], [-5.9, 5.87, 48.98], [-9.25, 0.98, 49.02], [-7.74, 6.48, 47.86], [-7.4, 0.38, 45.37], [-5.9, 5.87, 44.22], [-9.25, 0.98, 44.25], [-7.74, 6.48, 43.1], [-7.4, 0.36, 40.6], [-5.9, 5.86, 39.43], [-9.25, 0.96, 39.5], [-7.77, 6.46, 38.37], [-6.4, 4.05, 59.8], [-6.91, 2.21, 58.64], [-8.25, 4.66, 58.67], [-8.75, 2.83, 57.51], [-6.4, 4.04, 54.91], [-6.9, 2.21, 53.75], [-8.24, 4.65, 53.78], [-8.75, 2.82, 52.63], [-6.4, 4.04, 50.14], [-6.9, 2.21, 48.98], [-8.24, 4.65, 49.02], [-8.75, 2.82, 47.86], [-6.4, 4.04, 45.37], [-6.9, 2.21, 44.22], [-8.24, 4.65, 44.25], [-8.75, 2.82, 43.1], [-6.38, 4.02, 40.6], [-6.88, 2.19, 39.46], [-8.24, 4.65, 39.52], [-8.73, 2.8, 38.33], [-11.1, 1.6, 59.8], [-9.59, 7.1, 58.64], [-0.88, 2.22, 58.67], [-1.38, 0.38, 57.51], [-11.09, 1.6, 54.91], [-9.58, 7.09, 53.75], [-0.87, 2.21, 53.78], [-1.37, 0.37, 52.63], [-11.09, 1.6, 50.14], [-9.58, 7.09, 48.98], [-0.87, 2.21, 49.02], [-1.37, 0.37, 47.86], [-11.09, 1.6, 45.37], [-9.58, 7.09, 44.22], [-0.87, 2.21, 44.25], [-1.37, 0.37, 43.1], [-11.09, 1.61, 40.62], [-9.6, 7.1, 39.48], [-0.87, 2.23, 39.51], [-1.39, 0.4, 38.35], [-10.09, 5.27, 59.8], [-10.59, 3.44, 58.64], [0.13, 5.88, 58.67], [-0.37, 4.05, 57.51], [-10.08, 5.26, 54.91], [-10.59, 3.43, 53.75], [0.14, 5.87, 53.78], [-0.37, 4.04, 52.63], [-10.08, 5.26, 50.14], [-10.59, 3.43, 48.98], [0.14, 5.87, 49.02], [-0.37, 4.04, 47.86], [-10.08, 5.26, 45.37], [-10.59, 3.43, 44.22], [0.14, 5.87, 44.25], [-0.37, 4.04, 43.1], [-10.1, 5.26, 40.63], [-10.58, 3.42, 39.46], [0.14, 5.88, 39.51], [-0.34, 4.06, 38.34]], "largest_force_eV_per_A": 0.052}, "notes_on_the_results": {"warnings": ["r²SCAN all but closes SnO's gap, so its edges are less sure."]}, "run_times": ["structure search with the learned potential PET-MAD and D3 (210 atoms): 341 s on 16 vCPUs (Intel Xeon).", "r²SCAN+rVV10 potentials and edges of a bulk crystal in our DFT code, 2 runs (4 to 10 atoms): 6 to 7 s each on 16 vCPUs (AMD EPYC, Intel Xeon).", "HSE06 band edges of a bulk crystal in our DFT code, 2 runs (4 to 10 atoms): 8 to 19 s each on 16 vCPUs (AMD EPYC).", "r²SCAN+rVV10 relaxation of a slab in our DFT code, 3 runs (90 to 210 atoms): 116 to 995 s each on 16 vCPUs (AMD EPYC, Intel Xeon).", "r²SCAN+rVV10 single point of a slab in our DFT code, 3 runs (90 to 210 atoms): 94 to 551 s each on 16 vCPUs (AMD EPYC)."]}